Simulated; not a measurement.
{"title": "A molecule parts over two of the surface's atoms (the etchant: HBr; the proton's relay: none; the surface: bare β-Si₃N₄(10-10); the earlier steps: 2 × HBr on one N; the atoms to which its halves are drawn: Si and NH₂)", "sort": "a molecule parts over two of the surface's atoms", "series": [{"series": "A molecule parts over two of the surface's atoms (the etchant: HBr; the proton's relay: none; the earlier steps: 2 × HBr on one anion; the atoms to which its halves are drawn: a cation and NH₂)", "what_changes": "the surface and its site", "here": "bare β-Si₃N₄(10-10); Si and NH₂"}, {"series": "A molecule parts over two of the surface's atoms (the etchant: HX; the proton's relay: none; the surface: bare β-Si₃N₄(10-10); the earlier steps: 2 × HX on one N; the atoms to which its halves are drawn: Si and NH₂)", "what_changes": "the halogen X", "here": "Br"}], "method": "The structures were to be converged with r²SCAN+rVV10 on a slab, in VASP 6.6.1, after any search for them with a learned potential.", "no_result": "The step wasn't searched, since the relaxed surface has no open Si and NH₂ side by side at the reacting atom. That is a limit of the search, or an earlier step's proton has moved on. It doesn't show that the step can't happen.", "run_times": ["search for the lowest product with the learned potential PET-MAD and D3(BJ), 2 runs (98 to 100 atoms): 320 to 488 s each on 16 vCPUs (AMD EPYC).", "r²SCAN+rVV10 relaxation in VASP, with the learned potential PET-MAD choosing the steps, 4 runs (96 to 100 atoms): 196 to 405 s each on 32 vCPUs (AMD EPYC, Intel Xeon).", "r²SCAN+rVV10 single point in VASP, after a rough start in RPBE, 4 runs (96 to 100 atoms): 151 to 220 s each on 32 vCPUs (AMD EPYC).", "r²SCAN+rVV10 relaxation of a molecule in VASP, with the learned potential PET-MAD choosing the steps (2 atoms): 61 s on 8 vCPUs (AMD EPYC).", "r²SCAN+rVV10 single point of a molecule in VASP, after a rough start in RPBE (2 atoms): 95 s on 8 vCPUs (AMD EPYC).", "relaxations with the learned potential PET-MAD and D3(BJ) (100 atoms): 236 s on 8 vCPUs (AMD EPYC)."]}